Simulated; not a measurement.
{"material": "P4₂/mnm MnO₂(101) on I4₁/a SrAu₂O₄(110)", "family": "junctions of semiconductors and insulators", "design": {"substrate": "SrAu2O4", "film": "MnO2", "fit": 1}, "method": "One abrupt interface between two stoichiometric slabs in vacuum, at 0 K, with the film strained to the substrate. Indices are on the axes of each space group's standard setting. Each crystal was relaxed beforehand in r²SCAN+rVV10 in VASP. The learned potential PET-MAD ranked its faces and endings, and with D3 chose the arrangement, and but for magnetic metals and some other magnets set the film's thinning and inner displacements and each slab's far face, which DFT holds as they are. r²SCAN+rVV10 in our DFT code (PAW, 480 eV, dipole correction) relaxed up to 6 Å on each side of the interface, and the same atoms of each slab alone, for up to three pairs of endings. The values are those of the pair with the highest work of separation less the cost of its two cuts, which is the potential's less what the bare slabs gain in DFT. Band edges are those of the unstrained bulk crystals in HSE06, plus any spin–orbit shift from r²SCAN in VASP, lined up by the atoms' potentials in each slab's middle, and followed to the interface along any field there.", "check_against_measurements": {"summary": "The valence offsets were compared with published measurements on 103 pairs, whatever face was measured, and the conduction offsets on 40, many of them derived from measured gaps. They were 0.91 and 0.93 eV off (root mean square). Half of the valence offsets were within 0.38 eV, but 19 missed by over 1 eV, and the worst by 3.9 eV. Sorted afterwards, those with a face that is said to be made neutral by a partly filled plane, or with a warning of a field, did no better than predicting no change, and those with a gap of over 6 eV were about 1.2 eV off. The work and the dipole are unchecked. About a fifth of the library was added after this comparison: most of its magnets, ordered alloys and semimetals, every crystal of over 24 atoms, and those with Pr, Nd or a noble gas.", "properties": {"valence offset": {"bar": "missed, with a mean error in a change of 0.92 eV, against a bar of 0.35 and 1.76 for predicting no change", "least_change_taken_as_resolved": "0.95 eV"}, "conduction offset": {"bar": "missed, with a mean error in a change of 0.70 eV, against a bar of 0.35 and 1.42 for predicting no change", "least_change_taken_as_resolved": "0.95 eV"}}}, "known_limit": "Our DFT code often warns that a k-mesh, which is shifted off Γ, lacks the crystal's symmetry. For 107 bulk crystals with that warning, the HSE06 gaps were within 0.1 eV of VASP's. Its effect on the slabs is untested.", "warnings": ["HSE06 can miss a magnet's gap by over 1 eV. It makes those of iron(III)'s and chromium(III)'s oxides too wide, and those of manganese(II)'s compounds too narrow.", "Nothing tests how far the two crystals would react in time, or whether this interface could be grown. Other faces, endings or oxygen contents can give very different values."], "caution": "Some of these results are doubtful; see the notes after them.", "substrate": {"formula": "SrAu2O4", "space_group": "I4_1/a", "lattice_lengths_A": [6.176, 6.176, 10.201], "face": "(110)", "cells_in_the_ending": 1, "outer_planes_before_relaxing": "Au, O₂ at 0.7 Å, SrO at 1.2 Å, O at 1.7 Å (the cut goes through a plane of Au₂, and leaves it partly filled, with Au)", "on_the_relaxed_bare_face": "each element's outermost atom lies at a depth of 0.0 Å for Au, 0.1 Å for O and 0.8 Å for Sr", "hse06_gap_eV": 3.13, "r2scan_rvv10_gap_without_spin_orbit_coupling_eV": 1.93, "spin_orbit_coupling_included": true, "bare_ionisation_energy_eV": 6.53, "bare_electron_affinity_eV": 3.4}, "film": {"formula": "MnO2", "space_group": "P4_2/mnm", "lattice_lengths_A": [4.381, 4.381, 2.862], "face": "(101)", "cells_in_the_ending": 1, "outer_planes_before_relaxing": "O₂, Mn₂ at 0.7 Å, O₂ at 1.5 Å, O₂ at 2.4 Å", "on_the_relaxed_bare_face": "each element's outermost atom lies at a depth of 0.0 Å for O and 0.8 Å for Mn", "space_group_note": "The group is that without the spins. The cell was relaxed in a magnetic order of lower symmetry.", "note": "The lattice lengths are the unstrained crystal's, and the bare levels the strained film's.", "hse06_gap_eV": 1.77, "r2scan_rvv10_gap_without_spin_orbit_coupling_eV": 0.38, "spin_orbit_coupling_included": false, "bare_ionisation_energy_eV": 7.93, "bare_electron_affinity_eV": 6.16}, "fit": "2 cells of MnO₂(101) on 1 of SrAu₂O₄(110), with [1-1-1] along [1-11], in 44.5 Å² and 171 atoms; the film is strained by −0.3% and −2.5% in the plane and +1.0% along its normal", "values": {"valence_offset_eV": -0.03, "conduction_offset_eV": -1.38, "work_of_separation_J_per_m2": 2.12, "shortest_distance_across_A": 1.85, "interface_dipole_eV": 1.37, "alignment": "between types I and II, as the two valence edges are nearly level"}, "standard_errors": {}, "definitions": {"valence_offset_eV": "The film's valence edge less the substrate's.", "conduction_offset_eV": "The film's conduction edge less the substrate's.", "work_of_separation_J_per_m2": "The energy to part the interface into two relaxed slabs, with the film still strained.", "shortest_distance_across_A": "The shortest distance between an atom of the substrate and one of the film.", "interface_dipole_eV": "How far joining raises the film's levels against the substrate's, from where a common vacuum level puts them."}, "search": ["the learned potential PET-MAD, with D3's dispersion, relaxed 32 placings, and has a work of separation of 2.00 J/m² for this one", "SrAu₂O₄ ends, before relaxing and in one cell of its face, in Au, O₂ at 0.7 Å, SrO at 1.2 Å, O at 1.7 Å (the cut goes through a plane of Au₂, and leaves it partly filled, with Au)", "MnO₂ ends, before relaxing and in one cell of its face, in O₂, Mn₂ at 0.7 Å, O₂ at 1.5 Å, O₂ at 2.4 Å", "the potential has no spin, and was given Ge in place of Mn"], "other_endings": [], "bonding": "shortest distance across 1.85 Å (Mn–O, the film's atom first); contacts within 1.17 times their covalent radii and 0.7 Å of both atoms' shortest: Mn–O 4.5 per nm² at 1.85–1.99 Å, O–Au 4.5 per nm² at 1.98–2.07 Å, O–Sr 4.5 per nm² at 2.32–3.02 Å", "magnetism": ["bulk MnO₂ is antiferromagnetic, with 2.7 µB on Mn, which came lowest from 7 collinear starts in VASP's r²SCAN before it was relaxed, by 5 meV for each magnetic atom; longer and non-collinear orders weren't tried, and the real crystal's may differ", "in our DFT code's spheres, which differ from VASP's, its magnetic atoms nearest the interface have 2.2 to 2.3 µB on Mn, against 2.2 µB on Mn at the bare face; inside the slab they have 2.4 µB on Mn", "MnO₂'s cells are counted as magnetic ones, and its slab's moments needn't cancel", "with spins started as in the bulk, the joined cell has 0.0 µB, and its parts 0.0"], "moments_of_the_structures_atoms_bohr_magnetons": [0.11, 0.21, -0.05, -0.0, 0.0, -0.29, -0.04, 0.02, -0.01, -0.01, 0.0, -0.0, -0.0, -0.0, -0.0, -0.0, -0.0, -0.0, -0.0, 0.0, -0.0, -0.0, -0.0, -0.0, -0.0, -0.0, -0.0, -0.0, -0.0, 0.0, -0.0, -0.0, -0.0, -0.0, -0.0, -0.0, -0.0, 0.0, -0.0, 0.0, 0.0, 0.0, 0.0, -0.0, 0.0, 0.0, 0.0, 0.0, 0.0, -0.0, 0.01, -0.0, 0.0, 0.0, -0.0, -0.0, 0.01, 0.0, 0.01, -0.0, -0.02, 0.07, -0.0, -0.02, 0.01, 2.26, -2.26, -0.06, 0.06, -0.01, 0.01, 2.36, -2.37, -0.03, 0.03, -0.05, 0.05, 2.36, -2.36, -0.05, 0.05, -0.04, 0.05, 2.36, -2.36, -0.05, 0.05, -0.05, 0.05, 2.36, -2.36, -0.05, 0.05, -0.05, 0.05, 2.36, -2.36, -0.05, 0.05, -0.05, 0.04, 2.36, -2.36, -0.05, 0.05, -0.04, 0.03, 2.34, -2.33, -0.02, 0.04, -0.04, 0.03, 2.32, -2.31, -0.03, 0.01, -0.02, 0.01, 2.26, -2.26, -0.06, 0.06, -0.01, 0.01, 2.36, -2.37, -0.03, 0.03, -0.05, 0.05, 2.36, -2.36, -0.05, 0.05, -0.04, 0.05, 2.36, -2.36, -0.05, 0.05, -0.05, 0.05, 2.36, -2.36, -0.05, 0.05, -0.05, 0.05, 2.36, -2.36, -0.05, 0.05, -0.05, 0.05, 2.35, -2.36, -0.04, 0.04, -0.04, 0.06, 2.34, -2.35, -0.02, 0.02, -0.01, 0.03, 2.23, -2.26, -0.04, 0.02], "structure": {"cell_A": [[6.714, 0.0, 0.0], [-1.034, 6.634, 0.0], [0.0, 0.0, 56.0]], "symbols": "Au O O Sr O O Au Au O O Sr O O Au Au O O Sr O O Au Au O O Sr O O Au Au O O Sr O O Au Au O O Sr O O Au Au O O Sr O O Au Au O O Sr O O Au Au O O Sr O O Au O O Mn Mn O O O O Mn Mn O O O O Mn Mn O O O O Mn Mn O O O O Mn Mn O O O O Mn Mn O O O O Mn Mn O O O O Mn Mn O O O O Mn Mn O O O O Mn Mn O O O O Mn Mn O O O O Mn Mn O O O O Mn Mn O O O O Mn Mn O O O O Mn Mn O O O O Mn Mn O O O O Mn Mn O O O O Mn Mn O O", "substrate_atoms": 63, "positions_from_the_learned_potential_A": [[0.88, 2.78, 7.34], [2.27, 1.51, 7.66], [5.89, 2.56, 8.08], [5.56, 6.56, 8.49], [4.19, 0.12, 8.72], [4.47, 4.5, 9.14], [2.6, 4.98, 9.45], [3.2, 1.68, 9.41], [0.69, 5.54, 9.92], [2.1, 3.19, 10.18], [6.16, 3.36, 10.49], [-0.01, 0.77, 10.85], [4.2, 1.76, 11.15], [5.03, 0.01, 11.65], [1.67, 0.0, 11.61], [4.81, 4.88, 12.17], [2.31, 5.88, 12.42], [2.83, 3.32, 12.67], [0.24, 3.44, 13.01], [1.61, 1.11, 13.3], [-0.26, 1.66, 13.81], [-0.78, 4.98, 13.81], [4.59, 2.21, 14.31], [4.92, 6.51, 14.6], [3.36, 0.0, 14.9], [2.84, 4.08, 15.19], [0.33, 5.08, 15.48], [1.16, 3.32, 15.99], [4.52, 3.32, 15.99], [1.99, 1.56, 16.5], [6.2, 2.55, 16.79], [0.0, -0.0, 17.08], [4.12, 0.12, 17.38], [4.45, 4.43, 17.67], [2.58, 4.98, 18.17], [3.1, 1.66, 18.17], [0.72, 5.52, 18.68], [2.08, 3.2, 18.97], [-0.52, 3.32, 19.27], [0.0, 0.77, 19.56], [4.21, 1.76, 19.85], [5.04, -0.0, 20.36], [0.64, 6.63, 20.36], [4.83, 4.88, 20.86], [2.32, 5.87, 21.15], [2.86, 3.33, 21.5], [0.27, 3.44, 21.73], [1.6, 1.11, 22.02], [-0.26, 1.68, 22.54], [-0.75, 4.98, 22.5], [4.62, 2.27, 23.15], [4.88, 6.51, 23.23], [2.36, 6.61, 23.65], [2.93, 4.15, 24.03], [0.42, 5.07, 24.14], [1.21, 3.31, 24.68], [4.63, 3.38, 24.84], [1.9, 1.46, 25.13], [6.29, 2.51, 25.45], [5.66, 6.51, 25.58], [4.18, 0.14, 26.58], [4.7, 4.5, 26.59], [3.11, 1.8, 26.63], [1.51, 2.22, 48.66], [5.88, 3.4, 48.66], [2.74, 5.34, 47.83], [5.82, 5.02, 47.83], [0.9, 4.84, 47.19], [3.2, 3.6, 47.19], [5.47, 4.5, 46.11], [0.36, 2.46, 46.11], [3.77, 4.13, 45.44], [0.46, 4.19, 45.45], [2.11, 3.82, 44.7], [0.51, 5.88, 44.7], [-0.06, 3.52, 43.74], [1.51, 1.43, 43.73], [1.09, 6.48, 43.0], [1.61, 3.16, 43.0], [3.27, 2.81, 42.28], [1.67, 4.89, 42.28], [1.1, 2.52, 41.31], [5.54, 3.76, 41.31], [2.25, 5.49, 40.58], [5.61, 5.49, 40.58], [0.55, 5.14, 39.86], [2.83, 3.9, 39.86], [5.1, 4.85, 38.88], [-0.02, 2.77, 38.89], [3.41, 4.5, 38.16], [0.05, 4.5, 38.16], [1.71, 4.15, 37.44], [0.12, 6.22, 37.43], [-0.45, 3.85, 36.46], [1.14, 1.78, 36.46], [1.73, 0.19, 35.74], [1.21, 3.5, 35.74], [2.87, 3.15, 35.02], [1.28, 5.23, 35.01], [0.71, 2.86, 34.04], [5.14, 4.1, 34.04], [1.85, 5.83, 33.32], [2.37, 2.51, 33.32], [0.16, 5.47, 32.6], [2.45, 4.23, 32.59], [1.87, 1.85, 31.62], [-0.41, 3.11, 31.62], [3.05, 4.81, 30.89], [-0.35, 4.8, 30.92], [1.34, 4.54, 30.18], [3.58, 3.25, 30.09], [5.91, 4.14, 29.15], [0.86, 2.13, 29.19], [4.26, 3.94, 28.27], [0.95, 3.92, 28.51], [2.38, 3.56, 27.47], [0.82, 5.53, 27.66], [4.35, 5.54, 48.66], [3.04, 0.08, 48.66], [-0.1, 2.03, 47.83], [2.98, 1.7, 47.83], [4.78, 1.52, 47.19], [0.36, 0.28, 47.19], [2.63, 1.19, 46.11], [3.2, 5.77, 46.11], [0.93, 0.82, 45.44], [4.34, 0.88, 45.45], [5.98, 0.51, 44.7], [4.39, 2.57, 44.7], [3.82, 0.2, 43.74], [4.35, 4.75, 43.73], [4.96, 3.16, 43.0], [4.45, 6.48, 43.0], [-0.61, 6.13, 42.28], [5.55, 1.58, 42.28], [3.94, 5.84, 41.31], [2.7, 0.44, 41.31], [6.12, 2.17, 40.58], [2.77, 2.17, 40.58], [4.43, 1.82, 39.86], [-0.01, 0.58, 39.86], [2.26, 1.53, 38.88], [2.82, 6.09, 38.89], [0.57, 1.18, 38.16], [3.93, 1.18, 38.16], [5.59, 0.83, 37.44], [3.99, 2.91, 37.43], [3.42, 0.54, 36.46], [3.98, 5.09, 36.46], [4.57, 3.5, 35.74], [5.08, 0.19, 35.74], [-1.0, 6.47, 35.02], [5.15, 1.91, 35.01], [3.55, 6.18, 34.04], [2.3, 0.78, 34.04], [5.73, 2.51, 33.32], [5.21, 5.83, 33.32], [4.04, 2.19, 32.57], [6.33, 0.92, 32.58], [4.71, 5.15, 31.62], [2.45, 6.42, 31.62], [0.18, 1.54, 30.88], [3.55, 1.53, 30.86], [5.22, 1.16, 30.15], [-0.27, 6.53, 30.27], [3.04, 0.75, 29.2], [3.6, 5.41, 29.11], [1.36, 0.32, 28.63], [4.8, 0.46, 28.4], [6.48, 0.33, 27.83], [4.61, 2.22, 27.83]], "relaxed_positions_A": [[0.88, 2.78, 7.34], [2.27, 1.51, 7.66], [5.89, 2.56, 8.08], [5.56, 6.56, 8.49], [4.19, 0.12, 8.72], [4.47, 4.5, 9.14], [2.6, 4.98, 9.45], [3.2, 1.68, 9.41], [0.69, 5.54, 9.92], [2.1, 3.19, 10.18], [6.16, 3.36, 10.49], [-0.01, 0.77, 10.85], [4.2, 1.76, 11.15], [5.03, 0.01, 11.65], [1.67, 0.0, 11.61], [4.81, 4.88, 12.17], [2.31, 5.88, 12.42], [2.83, 3.32, 12.67], [0.24, 3.44, 13.01], [1.61, 1.11, 13.3], [-0.26, 1.66, 13.81], [-0.78, 4.98, 13.81], [4.59, 2.21, 14.31], [4.92, 6.51, 14.6], [3.36, 0.0, 14.9], [2.84, 4.08, 15.19], [0.33, 5.08, 15.48], [1.16, 3.32, 15.99], [4.52, 3.32, 15.99], [1.99, 1.56, 16.5], [6.2, 2.55, 16.79], [0.0, 0.0, 17.08], [4.12, 0.12, 17.38], [4.45, 4.43, 17.67], [2.58, 4.98, 18.17], [3.1, 1.66, 18.17], [0.72, 5.52, 18.68], [2.08, 3.2, 18.97], [-0.52, 3.32, 19.27], [0.0, 0.77, 19.56], [4.21, 1.76, 19.85], [5.04, 0.0, 20.36], [0.64, 6.63, 20.36], [4.83, 4.88, 20.86], [2.32, 5.87, 21.15], [2.86, 3.32, 21.5], [0.26, 3.44, 21.75], [1.59, 1.11, 22.03], [-0.26, 1.68, 22.54], [-0.76, 4.97, 22.51], [4.61, 2.27, 23.15], [4.88, 6.51, 23.24], [2.34, 6.61, 23.66], [2.92, 4.15, 24.05], [0.4, 5.07, 24.16], [1.2, 3.32, 24.71], [4.62, 3.37, 24.85], [1.9, 1.48, 25.16], [6.28, 2.52, 25.48], [5.63, 6.53, 25.6], [4.19, 0.12, 26.56], [4.69, 4.46, 26.59], [3.14, 1.79, 26.68], [1.51, 2.23, 48.59], [5.88, 3.41, 48.59], [2.75, 5.36, 47.75], [5.82, 5.03, 47.76], [0.91, 4.85, 47.12], [3.2, 3.61, 47.12], [5.47, 4.52, 46.04], [0.36, 2.47, 46.04], [3.77, 4.15, 45.37], [0.46, 4.21, 45.37], [2.11, 3.84, 44.63], [0.52, 5.89, 44.63], [-0.06, 3.53, 43.67], [1.52, 1.45, 43.66], [1.09, 6.49, 42.93], [1.61, 3.18, 42.93], [3.27, 2.83, 42.21], [1.67, 4.9, 42.21], [1.1, 2.54, 41.23], [5.54, 3.77, 41.24], [2.25, 5.5, 40.51], [5.61, 5.5, 40.51], [0.55, 5.15, 39.79], [2.83, 3.91, 39.78], [5.1, 4.86, 38.81], [-0.02, 2.78, 38.81], [3.41, 4.51, 38.09], [0.05, 4.51, 38.09], [1.71, 4.16, 37.37], [0.12, 6.24, 37.36], [-0.45, 3.87, 36.39], [1.14, 1.79, 36.39], [1.73, 0.2, 35.67], [1.21, 3.52, 35.67], [2.87, 3.17, 34.94], [1.28, 5.24, 34.94], [0.71, 2.87, 33.97], [5.14, 4.11, 33.97], [1.85, 5.84, 33.25], [2.37, 2.52, 33.25], [0.17, 5.47, 32.53], [2.46, 4.24, 32.51], [1.88, 1.88, 31.58], [-0.42, 3.12, 31.57], [3.05, 4.82, 30.82], [-0.36, 4.8, 30.86], [1.34, 4.49, 30.12], [3.62, 3.24, 30.06], [5.88, 4.17, 29.14], [0.82, 2.13, 29.17], [4.21, 3.9, 28.29], [0.9, 3.9, 28.49], [2.44, 3.55, 27.52], [0.83, 5.54, 27.71], [4.35, 5.55, 48.59], [3.04, 0.09, 48.59], [-0.09, 2.04, 47.75], [2.98, 1.71, 47.76], [4.78, 1.54, 47.12], [0.36, 0.29, 47.12], [2.63, 1.2, 46.04], [3.2, 5.79, 46.04], [0.93, 0.83, 45.37], [4.34, 0.89, 45.37], [5.98, 0.52, 44.63], [4.39, 2.58, 44.63], [3.82, 0.21, 43.67], [4.36, 4.76, 43.66], [4.97, 3.18, 42.93], [4.45, 6.49, 42.93], [-0.6, 6.14, 42.21], [5.55, 1.59, 42.21], [3.94, 5.85, 41.23], [2.7, 0.46, 41.24], [6.13, 2.18, 40.51], [2.77, 2.18, 40.51], [4.43, 1.83, 39.79], [-0.01, 0.6, 39.78], [2.26, 1.54, 38.81], [2.82, 6.1, 38.81], [0.57, 1.19, 38.09], [3.93, 1.19, 38.09], [5.59, 0.84, 37.37], [3.99, 2.92, 37.36], [3.42, 0.55, 36.39], [3.98, 5.11, 36.39], [4.57, 3.52, 35.67], [5.09, 0.2, 35.67], [-1.0, 6.48, 34.94], [5.15, 1.93, 34.94], [3.55, 6.19, 33.97], [2.3, 0.8, 33.97], [5.73, 2.52, 33.25], [5.21, 5.84, 33.25], [4.05, 2.19, 32.52], [6.35, 0.92, 32.53], [4.7, 5.17, 31.56], [2.43, 6.43, 31.58], [0.2, 1.55, 30.84], [3.56, 1.53, 30.83], [5.24, 1.14, 30.14], [-0.22, 6.54, 30.21], [3.06, 0.78, 29.22], [3.58, 5.42, 29.11], [1.36, 0.38, 28.59], [4.78, 0.47, 28.42], [6.45, 0.26, 27.88], [4.72, 2.21, 27.8]], "largest_force_eV_per_A": 0.05}, "notes_on_the_results": {"warnings": ["Alone, the slab of SrAu₂O₄ carries a field, by which its bare levels were moved 0.17 eV.", "Alone, the slab of SrAu₂O₄ has states deep in its gap, as a face that isn't fully reconstructed does. Its bare levels, the dipole and the work may therefore be far from a real surface's, and so may the line-up where the crystals hardly bond."]}, "run_times": ["structure search with the learned potential PET-MAD and D3 (171 atoms): 497 s on 16 vCPUs (AMD EPYC).", "r²SCAN+rVV10 potentials and edges of a bulk crystal in our DFT code, 2 runs (6 to 14 atoms): 7 s each on 16 vCPUs (AMD EPYC).", "HSE06 band edges of a bulk crystal in our DFT code, 2 runs (6 to 14 atoms): 12 to 14 s each on 16 vCPUs (AMD EPYC).", "r²SCAN+rVV10 relaxation of a slab in our DFT code (171 atoms): 3,787 s on 60 vCPUs (AMD EPYC).", "r²SCAN+rVV10 single point of a slab in our DFT code (171 atoms): 468 s on 60 vCPUs (AMD EPYC).", "r²SCAN+rVV10 relaxation of a slab in our DFT code, 2 runs (63 to 108 atoms): 175 to 1,132 s each on 16 vCPUs (AMD EPYC, Intel Xeon).", "r²SCAN+rVV10 single point of a slab in our DFT code, 2 runs (63 to 108 atoms): 40 to 695 s each on 16 vCPUs (AMD EPYC, Intel Xeon)."]}